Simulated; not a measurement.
{"material": "P-4m2 Ga₂AsP(100) [zincblende (110)] on F-43m AlP(110)", "family": "junctions of semiconductors and insulators", "design": {"substrate": "AlP", "film": "Ga2AsP", "fit": 1}, "method": "One abrupt interface between two stoichiometric slabs in vacuum, at 0 K, with the film strained to the substrate. Indices are on the axes of each space group's standard setting. Each crystal was relaxed beforehand in r²SCAN+rVV10 in VASP. The learned potential PET-MAD ranked its faces and endings, and with D3 chose the arrangement, and but for magnetic metals and some other magnets set the film's thinning and inner displacements and each slab's far face, which DFT holds as they are. r²SCAN+rVV10 in our DFT code (PAW, 480 eV, dipole correction) relaxed up to 6 Å on each side of the interface, and the same atoms of each slab alone, for up to three pairs of endings. The values are those of the pair with the highest work of separation less the cost of its two cuts, which is the potential's less what the bare slabs gain in DFT. Band edges are those of the unstrained bulk crystals in HSE06, plus any spin–orbit shift from r²SCAN in VASP, lined up by the atoms' potentials in each slab's middle, and followed to the interface along any field there.", "check_against_measurements": {"summary": "The valence offsets were compared with published measurements on 103 pairs, whatever face was measured, and the conduction offsets on 40, many of them derived from measured gaps. They were 0.91 and 0.93 eV off (root mean square). Half of the valence offsets were within 0.38 eV, but 19 missed by over 1 eV, and the worst by 3.9 eV. Sorted afterwards, those with a face that is said to be made neutral by a partly filled plane, or with a warning of a field, did no better than predicting no change, and those with a gap of over 6 eV were about 1.2 eV off. The work and the dipole are unchecked. About a fifth of the library was added after this comparison: most of its magnets, ordered alloys and semimetals, every crystal of over 24 atoms, and those with Pr, Nd or a noble gas.", "properties": {"valence offset": {"bar": "missed, with a mean error in a change of 0.92 eV, against a bar of 0.35 and 1.76 for predicting no change", "least_change_taken_as_resolved": "0.95 eV"}, "conduction offset": {"bar": "missed, with a mean error in a change of 0.70 eV, against a bar of 0.35 and 1.42 for predicting no change", "least_change_taken_as_resolved": "0.95 eV"}}}, "known_limit": "Our DFT code often warns that a k-mesh, which is shifted off Γ, lacks the crystal's symmetry. For 107 bulk crystals with that warning, the HSE06 gaps were within 0.1 eV of VASP's. Its effect on the slabs is untested.", "warnings": ["Under this face, Ga₂AsP's ordered cell has planes with unlike shares of As and P, where a random alloy's are alike. So its bare levels and the values belong to this ordering and ending, and needn't be the alloy's.", "Ga₂AsP is a small ordered cell, which stands for a crystal whose mixed atoms are usually disordered. Its gap and band edges may differ from a random one's by a few tenths of an eV.", "Nothing tests how far the two crystals would react in time, or whether this interface could be grown. Other faces, endings or oxygen contents can give very different values."], "substrate": {"formula": "AlP", "space_group": "F-43m", "lattice_lengths_A": [5.464, 5.464, 5.464], "face": "(110)", "cells_in_the_ending": 1, "outer_planes_before_relaxing": "AlP, AlP at 1.9 Å", "on_the_relaxed_bare_face": "each element's outermost atom lies at a depth of 0.0 Å for P and 0.6 Å for Al", "hse06_gap_eV": 2.27, "r2scan_rvv10_gap_without_spin_orbit_coupling_eV": 1.86, "spin_orbit_coupling_included": false, "bare_ionisation_energy_eV": 6.29, "bare_electron_affinity_eV": 4.03}, "film": {"formula": "Ga2AsP", "space_group": "P-4m2", "lattice_lengths_A": [3.912, 3.912, 5.561], "face": "(100)", "cells_in_the_ending": 1, "outer_planes_before_relaxing": "GaP, GaAs at 2.0 Å", "on_the_relaxed_bare_face": "each element's outermost atom lies at a depth of 0.0 Å for P, 0.6 Å for Ga and 2.2 Å for As", "note": "The lattice lengths are the unstrained crystal's, and the bare levels the strained film's.", "hse06_gap_eV": 1.76, "r2scan_rvv10_gap_without_spin_orbit_coupling_eV": 1.45, "spin_orbit_coupling_included": true, "bare_ionisation_energy_eV": 5.36, "bare_electron_affinity_eV": 3.6}, "fit": "1 cell of Ga₂AsP(100) on 1 of AlP(110), with [010] along [1-10], in 21.1 Å² and 44 atoms; the film is strained by −1.2% and −1.8% in the plane and +1.0% along its normal", "values": {"valence_offset_eV": 1.05, "conduction_offset_eV": 0.55, "work_of_separation_J_per_m2": 2.22, "shortest_distance_across_A": 2.35, "interface_dipole_eV": 0.12, "alignment": "staggered (type II), with the lower conduction edge in AlP and the higher valence edge in Ga₂AsP"}, "standard_errors": {}, "definitions": {"valence_offset_eV": "The film's valence edge less the substrate's.", "conduction_offset_eV": "The film's conduction edge less the substrate's.", "work_of_separation_J_per_m2": "The energy to part the interface into two relaxed slabs, with the film still strained.", "shortest_distance_across_A": "The shortest distance between an atom of the substrate and one of the film.", "interface_dipole_eV": "How far joining raises the film's levels against the substrate's, from where a common vacuum level puts them."}, "search": ["the learned potential PET-MAD, with D3's dispersion, relaxed 32 placings of 2 pairs of endings, and has a work of separation of 2.16 J/m² for this one", "AlP ends, before relaxing and in one cell of its face, in AlP, AlP at 1.9 Å", "Ga₂AsP ends, before relaxing and in one cell of its face, in GaP, GaAs at 2.0 Å", "Ga₂AsP's indices are on its ordered cell's axes, and its (100) is the (110) face of its parent zincblende"], "other_endings": ["in the same DFT with Ga₂AsP ending in GaAs, GaP at 2.0 Å, which ranks 0.24 J/m² behind: valence offset +1.00 eV, conduction offset +0.49 eV, dipole +0.04 eV and work of separation 1.99 J/m², with a bare ionisation energy of 5.33 eV for Ga₂AsP and Ga–P nearest across (its joined cell's furthest atom, of Al, moved 0.04 Å)"], "bonding": "shortest distance across 2.35 Å (Ga–P, the film's atom first); contacts within 1.17 times their covalent radii and 0.7 Å of both atoms' shortest: Ga–P 4.7 per nm² at 2.35 Å, P–Al 4.7 per nm² at 2.36 Å", "structure": {"cell_A": [[3.863, 0.0, 0.0], [0.0, 5.464, 0.0], [0.0, 0.0, 56.0]], "symbols": "Al P Al P Al P Al P Al P Al P Al P Al P Al P Al P Ga As Ga P Ga As Ga P Ga As Ga P Ga As Ga P Ga As Ga P Ga As Ga P", "substrate_atoms": 20, "positions_from_the_learned_potential_A": [[1.93, 2.33, 7.88], [3.86, 1.22, 7.28], [3.86, 0.0, 9.3], [1.93, 4.1, 9.39], [1.93, 2.72, 11.33], [0.0, 1.34, 11.29], [0.0, 0.0, 13.24], [1.93, 4.1, 13.24], [1.93, 2.73, 15.17], [0.0, 1.37, 15.17], [0.0, 0.0, 17.1], [1.93, 4.1, 17.1], [1.93, 2.73, 19.03], [0.0, 1.37, 19.03], [0.0, 0.0, 20.96], [1.93, 4.1, 20.96], [1.93, 2.73, 22.87], [3.86, 1.37, 22.89], [0.0, 5.46, 24.82], [1.93, 4.11, 24.79], [3.86, 5.12, 47.98], [1.93, 3.94, 48.72], [1.94, 2.73, 46.57], [0.0, 1.39, 46.41], [0.0, 0.06, 44.45], [1.93, 4.09, 44.51], [1.94, 2.73, 42.51], [0.0, 1.39, 42.5], [0.0, 0.08, 40.53], [1.93, 4.12, 40.53], [1.94, 2.73, 38.56], [0.0, 1.39, 38.55], [0.0, 0.08, 36.58], [1.93, 4.12, 36.58], [1.94, 2.73, 34.61], [0.0, 1.39, 34.6], [0.0, 0.08, 32.63], [1.93, 4.12, 32.63], [1.93, 2.73, 30.65], [0.0, 1.39, 30.67], [0.0, 0.09, 28.71], [1.93, 4.12, 28.68], [1.93, 2.73, 26.69], [0.0, 1.38, 26.74]], "relaxed_positions_A": [[1.93, 2.33, 7.88], [3.86, 1.22, 7.28], [3.86, 0.0, 9.3], [1.93, 4.1, 9.39], [1.93, 2.72, 11.33], [0.0, 1.34, 11.29], [0.0, 0.0, 13.24], [1.93, 4.1, 13.24], [1.93, 2.73, 15.17], [0.0, 1.37, 15.17], [0.0, 0.0, 17.1], [1.93, 4.1, 17.1], [1.93, 2.73, 19.03], [0.0, 1.37, 19.03], [0.0, 0.0, 20.96], [1.93, 4.1, 20.96], [1.93, 2.73, 22.87], [3.86, 1.37, 22.89], [0.0, 5.46, 24.82], [1.93, 4.11, 24.79], [3.86, 5.12, 47.98], [1.93, 3.94, 48.72], [1.94, 2.73, 46.57], [0.0, 1.39, 46.41], [0.0, 0.06, 44.45], [1.93, 4.09, 44.51], [1.94, 2.73, 42.51], [0.0, 1.39, 42.5], [0.0, 0.08, 40.53], [1.93, 4.12, 40.53], [1.94, 2.73, 38.56], [0.0, 1.39, 38.55], [0.0, 0.08, 36.58], [1.93, 4.12, 36.58], [1.94, 2.73, 34.61], [0.0, 1.39, 34.6], [0.0, 0.08, 32.63], [1.93, 4.12, 32.63], [1.93, 2.73, 30.65], [0.0, 1.39, 30.67], [0.0, 0.09, 28.71], [1.93, 4.12, 28.68], [1.93, 2.73, 26.69], [0.0, 1.38, 26.74]], "largest_force_eV_per_A": 0.076}, "run_times": ["structure search with the learned potential PET-MAD and D3 (44 atoms): 85 s on 16 vCPUs (AMD EPYC).", "r²SCAN+rVV10 potentials and edges of a bulk crystal in our DFT code, 2 runs (2 to 4 atoms): 7 to 12 s each on 16 vCPUs (AMD EPYC, Intel Xeon).", "HSE06 band edges of a bulk crystal in our DFT code, 2 runs (2 to 4 atoms): 4 to 6 s each on 16 vCPUs (AMD EPYC).", "r²SCAN+rVV10 relaxation of a slab in our DFT code, 5 runs (20 to 44 atoms): 17 to 49 s each on 16 vCPUs (AMD EPYC, Intel Xeon).", "r²SCAN+rVV10 single point of a slab in our DFT code, 5 runs (20 to 44 atoms): 9 to 36 s each on 16 vCPUs (AMD EPYC)."]}